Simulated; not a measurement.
{"formula": "Y3Rh9Si2Bi3", "space_group": "P-62m", "property": "orbital make-up of the electronic states", "method": {"name": "r²SCAN, with Löwdin's projections of the states", "program": "our DFT code", "known_error": "In our tests on 61 crystals, our DFT code and VASP agreed within 0.05 eV on a centre and 1 point on a share nine times in ten, but another choice of orbitals often changes a share by 10 to 60% of itself, and typically moves a centre by 0.1 eV, or by 0.3 for an early metal's d and 0.7 for a metal's p."}, "notes": ["Our DFT code projects the states on free atoms' orbitals, made orthogonal by Löwdin's method, and our own script averages over energy, so counts and shares are approximate.", "A shell's centre is the mean energy of the middle 80% of its filled states, over all its element's atoms, and its marks are the means around their 10% and 90% points. Its count includes its share of the bonds, so a formally empty shell has one too.", "Energies are from the Fermi level, and states are counted down to −12 eV, or −17 for Y 4d, Si 3p, Bi 6s and Bi 6p. A shell may have gaps between its marks, so its centre is a mean and needn't be a level. Weight in a distant band can pull a mark far out, and the centre too.", "Densities of states are of both spins, and are converged to about 5%, except beside narrow peaks and in dips. Those at the Fermi level are averaged over about 0.1 eV, so beside a steep edge they take in its tail.", "The rest of the states lies in shells that aren't named, such as most elements' outer s, or in no orbital, as between the atoms. Most metals' empty p shells aren't projected on, so their neighbours' counts and shares take in part of that weight.", "The d shell of Y is wide enough to take in part of the neighbours' states, so its weight in the filled states and at the Fermi level can be too high.", "These states are calculated without spin–orbit coupling, which would split Bi 6p."], "values": {"filled_shells": {"Y 4d": {"electrons_per_atom": 2.0, "centre_eV": -2.99, "lower_mark_eV": -6.8, "upper_mark_eV": -0.8}, "Rh 4d": {"electrons_per_atom": 8.4, "centre_eV": -2.8, "lower_mark_eV": -4.9, "upper_mark_eV": -1.3}, "Si 3p": {"electrons_per_atom": 2.7, "centre_eV": -4.55, "lower_mark_eV": -6.1, "upper_mark_eV": -1.7}, "Bi 6s": {"electrons_per_atom": 1.6, "centre_eV": -11.99, "lower_mark_eV": -12.8, "upper_mark_eV": -6.1}, "Bi 6p": {"electrons_per_atom": 3.2, "centre_eV": -4.33, "lower_mark_eV": -6.1, "upper_mark_eV": -1.4}}, "states_at_the_fermi_level_per_eV_per_atom": 0.41, "mean_states_per_eV_per_atom_in_ranges_from_the_fermi_level": {"−1.5 to 0 eV": 0.58, "−0.3 to 0 eV": 0.33, "0 to 0.3 eV": 0.61, "0 to 1.5 eV": 0.62}, "shares_at_the_fermi_level_percent": {"Rh 4d": 49, "Y 4d": 14, "Bi 6p": 10, "Si 3p": 4, "Bi 6s": 3, "the rest": 20}, "states_at_the_fermi_level_per_eV_per_atom_of_its_element": {"Y 4d": 0.33, "Rh 4d": 0.38, "Si 3p": 0.13, "Bi 6s": 0.074, "Bi 6p": 0.23}}, "structure": {"cell": {"a": 9.792, "c": 3.626}, "sites": [["Y", "3f", 0.4007, 0, 0], ["Rh", "3g", 0.1682, 0, 0.5], ["Rh", "6k", 0.1896, 0.7019, 0.5], ["Si", "2c", "1/3", "2/3", 0], ["Bi", "3f", 0.7591, 0, 0]], "relaxed_in": "r²SCAN", "starting_structure": "a guess, made by putting other elements into another crystal's structure, and relaxing or resizing it with learned potentials"}, "ground_state": {"method": "r²SCAN", "program": "our DFT code", "energy_above_hull_meV_per_atom": 14, "magnetic_order": "none"}, "notes_on_the_results": {"notes": ["Within 1.5 eV of the Fermi level the density of states, per eV and atom and averaged over about 0.1 eV, is highest (1.35) at −1.40 eV. Within 1.5 eV of the Fermi level it is lowest (0.32) at −0.35 eV."]}, "run_times": {"this_property": ["Our DFT code, r²SCAN single point with density of states (17 atoms, 250 k-points, 1,152-point k-mesh for the density of states): 46 s on 16 vCPUs (AMD EPYC)."]}}